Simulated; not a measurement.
{"title": "Diffusion of Be through IrSi, as an interstitial", "series": ["Be in silicides, between the sites", "Guests in IrSi, between the sites"], "method": "Plane-wave PAW DFT in our DFT code, in a neutral periodic cell of the ideal crystal, of fixed size, at 0 K, with no zero-point energy or spin–orbit coupling. The learned potential PET-OMat-S 1.0 proposed starting structures, and gives none of the values. r²SCAN relaxed them with quicker settings: a 2×2×2 k-mesh, a smearing of 0.2 eV, coarser grids, larger cores for a host's late metals, and plane waves that fade out around 390 eV. r²SCAN's energies are single points at those structures, on a 6×6×5 mesh (interpolated from a coarser one) with that cutoff at 570 eV and a search for lower electronic and magnetic states, and are extrapolated from a smearing of 0.1 eV to none. PBEsol, RPBE and optB86b-vdW gave single points on the coarse mesh, with spin only where r²SCAN has moments and with those structures stretched to each one's own lattice, and take r²SCAN's correction for the mesh.", "search": "The potential found 10 forms and tried 39 paths between them. r²SCAN then made 12 relaxations, screened the saddles that could matter by single points, and made 4 climbing-image elastic bands, from bent starts. No saddle's vibrations were calculated. The search lets the guest push out a host atom that stays near, but adds no other defect to the ideal crystal. This is diffusion through the perfect lattice, while in a real film grain boundaries are often much faster.", "definitions": "The migration barrier is the highest saddle of the lowest path found on which the guest can travel without end, over the defect's lowest form. The highest saddle over the guest's own element is the solution energy plus the barrier. The guest comes from hexagonal close-packed Be. A relaxation volume is by how much the defect would swell the crystal at a fixed shape (which the bulk modulus also assumes), and directions are on the conventional cell's three axes.", "known_errors": "Interstitials' barriers in compounds haven't been checked against measurements. In tests, a final mesh 1.6 times as dense moved 9 barriers by 0.01 eV on average (0.4% of their size, and 0.03 eV at most), and 21 vacancies' formation energies by 0.03 eV on average (1.4% of their size, and 0.13 eV at most). Cells of twice the size moved 14 barriers by 0.09 eV on average (3.0% of their size, and 0.39 eV at most), and 12 vacancies' formation energies by 0.07 eV on average (2.3% of their size, and 0.29 eV at most). VASP in our DFT code's place moved 7 barriers by 0.01 eV on average (0.3% of their size, and 0.02 eV at most), and 4 vacancies' formation energies by 0.01 eV on average (0.3% of their size, and 0.02 eV at most). The search can miss a lower path or form. Of 53 routes that a test searched again, twice as hard and with other potentials, 4 ended with a saddle or a resting form over 0.1 eV lower, and 2 with one that much higher, by up to 23% of the barrier. ", "host": {"name": "IrSi", "structure": "MnP type", "space_group": "Pnma (62)", "r²SCAN lattice constants, Å": [5.54, 3.259, 6.265], "r²SCAN bulk modulus, GPa": 242, "supercell": "96 sites, at least 11.61 Å from their images", "formation energy, eV per atom": {"r²SCAN": -0.73, "PBEsol": -0.73, "RPBE": -0.66, "optB86b-vdW": -0.65}, "r²SCAN mean Bader charges, e": {"Ir": -1.32, "Si": 1.32}, "r²SCAN chemical potentials, in eV from the pure elements'": {"Ir-rich": {"Ir": 0.0, "Si": -1.46}, "Si-rich": {"Ir": -1.46, "Si": 0.0}}}, "values": {"migration barrier, eV": {"r²SCAN": 1.64, "PBEsol": 1.65, "RPBE": 1.56, "optB86b-vdW": 1.58}, "solution energy, eV": {"r²SCAN": -0.1, "PBEsol": -0.01, "RPBE": -0.13, "optB86b-vdW": -0.12}, "highest saddle over the guest's own element, eV": {"r²SCAN": 1.54, "PBEsol": 1.63, "RPBE": 1.43, "optB86b-vdW": 1.45}, "directions": "That barrier is for travel in all three dimensions.", "agreement": "r²SCAN, PBEsol, RPBE and optB86b-vdW put the migration barrier from 1.56 to 1.65 eV, a spread of 5% of r²SCAN's value."}, "rates": {"about": "Each is log₁₀ of a rate in s⁻¹, as ν exp(−E/kT) with that functional's energy. ν is 8.9 THz, the frequency in a sine-shaped well of the limiting hop's r²SCAN height, length and mass. That leaves out the entropy and the number of equivalent hops, which can add two or more decades, and an error of 0.1 eV is 0.75 decades at 400 °C.", "one interstitial's passages over the highest saddle": {"100 °C": {"r²SCAN": -9.3, "PBEsol": -9.3, "RPBE": -8.2, "optB86b-vdW": -8.4}, "400 °C": {"r²SCAN": 0.6, "PBEsol": 0.6, "RPBE": 1.2, "optB86b-vdW": 1.1}, "800 °C": {"r²SCAN": 5.2, "PBEsol": 5.2, "RPBE": 5.6, "optB86b-vdW": 5.5}}}, "the lowest form, in r²SCAN": {"form": "The guest lies off the sites, 1.94 Å from the nearest.", "guest's nearest atoms' distances, Å": {"Si": [2.19, 2.19, 2.27, 2.34], "Ir": [2.37, 2.37, 2.37, 2.37, 2.43, 2.66]}, "guest's Bader charge, e": 1.63, "guest's Bader volume, Å³": 1.6, "guest's moment, μB": 0.0, "relaxation volume, Å³": 6.6, "atoms around the guest (x y z from it, Å)": "Si 0.23 1.84 -1.16; Si 0.23 -1.84 -1.16; Si -0.62 0.00 2.18; Si 2.33 0.00 -0.19; Ir 1.21 1.68 1.16; Ir 1.21 -1.68 1.16; Ir -1.53 -1.68 0.66; Ir -1.54 1.68 0.66; Ir -1.56 0.00 -1.87; Ir 1.18 0.00 -2.38; Si -3.34 0.00 -0.21"}, "the highest saddle, in r²SCAN": {"on a hop in which": "the guest moves 3.34 Å", "guest's nearest atoms' distances, Å": {"Ir": [2.03, 2.03, 2.42], "Si": [2.05, 2.16]}, "guest's Bader charge, e": 1.59, "guest's Bader volume, Å³": 1.7, "guest's moment, μB": 0.0, "relaxation volume, Å³": 11.6, "atoms around the guest (x y z from it, Å)": "Ir 0.45 1.98 -0.08; Ir 0.45 -1.98 -0.08; Si -1.78 0.00 1.02; Si 1.56 0.00 -1.49; Ir 0.30 0.00 2.40; Ir -2.32 1.64 -0.56; Ir -2.33 -1.65 -0.56; Si -0.57 1.67 -2.31; Si -0.57 -1.67 -2.31; Si 2.17 1.67 1.60; Si 2.17 -1.67 1.60"}, "path": {"about": "Energies here are r²SCAN's with the quicker settings, over form A, which is the lowest with the final ones. These hops can be repeated without end, and each round advances the guest by 2.77 Å along [1 0 0] on average.", "forms": {"A": {"energy, eV": 0.0, "form": "The guest lies off the sites, 1.94 Å from the nearest."}}, "hops": [{"from": "A", "to": "A", "in which": "the guest moves 3.34 Å", "top, eV": 1.64}]}, "run_times": ["r²SCAN relaxation of the perfect supercell, in our DFT code (96 atoms): 40 s on 16 vCPUs (AMD EPYC).", "r²SCAN single points at the full cutoff, on the fine mesh with a search for lower electronic states, and on the coarse mesh, in our DFT code, 5 runs (96 to 97 atoms): 32 to 50 s each on one H100.", "single points in PBEsol, RPBE, optB86b-vdW, in our DFT code, 2 runs (96 to 97 atoms): 12 to 23 s each on one H100.", "relaxations of a reference crystal or molecule in each functional, in our DFT code, 8 runs (1 to 8 atoms): 8 to 105 s each on 8 vCPUs (AMD EPYC).", "a search for forms and paths with the learned potential PET-OMat-S 1.0, which only proposes structures (97 atoms): 498 s on 8 vCPUs (Intel Xeon).", "a stretch of the search for the lowest path, which is many r²SCAN relaxations and elastic bands, in our DFT code (97 atoms): 112 s on one H100."]}